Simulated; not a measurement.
{"formula": "Ra3Os2O9", "space_group": "R-3m", "property": "a calculation that gave no result", "of": {"calculation": "magnetocrystalline anisotropy", "settings": {"functional": "r2SCAN", "self-consistent": false}}, "method": {"name": "magnetocrystalline anisotropy, for the crystal as relaxed in r²SCAN", "program": "dft"}, "notes": ["The remaining notes are on the crystal's structure and ground state.", "Nearly all the compounds of Ra from which the hull is built are copies of like elements' compounds, so a missing competing phase is likelier than usual.", "The ground state's band edges weren't searched for again with spin–orbit coupling, so its gap with that may be too wide. The ground state's two gaps alone don't show whether spin–orbit coupling has inverted the bands.", "The magnetic orders were compared without spin–orbit coupling, which is strong on Os, and can change which is lowest.", "r²SCAN can choose the wrong magnetic order, or give one to a crystal that really has none."], "caution": "The crystal's structure or ground state is in some doubt; see the notes after the results.", "structure": {"cell": {"a": 5.805, "c": 21.25}, "sites": [["Ra", "3a", 0, 0, 0], ["Ra", "6c", 0, 0, 0.2122], ["Os", "6c", 0, 0, 0.3894], ["O", "9e", 0.5, 0, 0], ["O", "18h", 0.1547, 0.8453, 0.5643]], "relaxed_in": "r²SCAN", "starting_structure": "a guess, made by putting other elements into another crystal's structure, with its cell estimated from like compounds, by learned potentials and a fit to DFT's volumes"}, "ground_state": {"method": "r²SCAN", "program": "dft", "energy_above_hull_meV_per_atom": 0, "magnetic_order": "antiferromagnetic"}, "notes_on_the_results": {"notes": ["The anisotropy is not settled, since second variation couldn't be solved, and self-consistent runs alone aren't made for an order of so low a symmetry. The finest k-mesh has 36 points, with a smearing of 0.05 eV.", "The remaining notes are on the crystal's structure and ground state.", "In its magnetic order, a distortion strains the crystal by up to 1.4% and shifts atoms by up to 0.04 Å, which is averaged out in the structure that is given.", "Without a U, the gap in r²SCAN of a compound with moments on an open d shell can be several times too narrow."]}, "run_times": {"this_calculation": ["r²SCAN single point with force-theorem magnetic anisotropy, stopped by an error (28 atoms, 36 k-points, spin-polarised): 69 s on 16 vCPUs (Intel Xeon).", "r²SCAN single point (28 atoms, 36 k-points, spin-polarised): 37 s on 16 vCPUs (Intel Xeon).", "pymatgen, Ewald sums of magnetic dipoles: 1 s on 4 vCPUs (AMD EPYC).", "Together these used 28 vCPU-minutes."]}}